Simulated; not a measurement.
{"formula": "Cs6CmS4", "space_group": "P6_3mc", "property": "magnetic ordering temperature, exchange couplings and magnons", "method": {"name": "r²SCAN linear response, with a classical Monte Carlo", "program": "The DFT code and UppASD 6.0.2", "known_error": "Our tests had too few crystals with such spins to give its error."}, "notes": ["The spins are turned slightly, with all the electrons free to relax, and the energy is mapped on E = −Σ J e·e over pairs of unit vectors, so a positive J favours parallel spins.", "The response is on a k-mesh of 36 points, with 232 empty bands and a smearing of 0.05 eV.", "The Curie–Weiss temperature is much rougher than an ordering temperature, and can have the wrong sign where couplings compete.", "With the same couplings, quantum spins S would have mean-field and Curie–Weiss temperatures (S + 1)/S times as large as these classical ones.", "The remaining notes are on the crystal's structure and ground state.", "Nearly all the compounds of Cm from which the hull is built are copies of like elements' compounds, so a missing competing phase is likelier than usual.", "r²SCAN+rVV10 can choose the wrong magnetic order, or give one to a crystal that really has none."], "caution": "Some of these results are doubtful; see the notes after them.", "values": {"neel_temperature_K": null}, "structure": {"cell": {"a": 11.149, "c": 8.332}, "sites": [["Cs", "6c", 0.1331, 0.8669, 0], ["Cs", "6c", 0.469, 0.531, 0.3005], ["Cm", "2b", "1/3", "2/3", 0.7047], ["S", "2b", "1/3", "2/3", 0.0229], ["S", "6c", 0.2045, 0.7955, 0.5974]], "relaxed_in": "r²SCAN+rVV10", "starting_structure": "a guess, made by putting other elements into another crystal's structure, with its cell estimated from like compounds, by learned potentials and a fit to DFT's volumes"}, "ground_state": {"method": "r²SCAN+rVV10", "program": "dft", "energy_above_hull_meV_per_atom": 5, "magnetic_order": "antiferromagnetic"}, "notes_on_the_results": {"notes": ["Because of the f moments of Cm, none of the figures below is given as a value.", "In this calculation it is an insulator. Its spins are Cm 7.05 μB, with what they induce around them. Spin–orbit coupling is left out, and the functional describes the f moments of Cm badly, so what follows may be far from the truth.", "The chief couplings in meV, each with the first atom's number of such neighbours and how their spins lie: Cm–Cm −0.29 (6 at 7.67 Å, opposed), +0.24 (2 at 8.33 Å, parallel), +0.24 (6 at 11.15 Å, parallel).", "All of one atom's couplings add up to: Cm +2.68 meV. In such a sum each counts as positive where it favours this order. The model fades them out between 7 and 14 Å, and each sum is of the faded ones, though the chief couplings are given whole. In the model, parallel spins lie 1.7 meV per spin above this order, with the structure held.", "In the model this order is stable against every small turn, so no spiral, canting or other order lies lower.", "In a classical Monte Carlo (UppASD) it orders at 8.2 K, against 10 K in mean field. The order's stiffness depends on distant couplings, which fade out of the model between 7 and 14 Å, so the Monte Carlo's figure is rough. The Curie–Weiss temperature is −3.0 K for these classical spins.", "Magnons, by UppASD's linear spin-wave theory without anisotropy: their band is 0.96 meV wide, and long waves travel at 0.47 km/s. But the long waves depend too much on distant couplings for that to be given as a value.", "In our tests this response put near neighbours' couplings up to about 4 meV too far in favour of the order that it started from. With couplings as weak as these, that can decide whether the order is stable, and raise its temperature and its magnons' energies and speeds.", "The remaining notes are on the crystal's structure and ground state.", "At its size, the gap in r²SCAN+rVV10 is typically 20 to 40% too narrow, by our tests, and can be under half the real one."]}, "run_times": {"this_property": ["r²SCAN single point (22 atoms, 36 k-points, spin-polarised, light settings): 87 s on 16 vCPUs (Intel Xeon).", "r²SCAN single point with exchange couplings (22 atoms, 36 k-points, spin-polarised): 8.1 min on 32 vCPUs (Intel Xeon).", "UppASD, classical Heisenberg Monte Carlo temperature scan with the model's ground state and spin waves (2 spins and 32 couplings per cell, supercells of some thousands of spins): 19 s on 16 vCPUs (Intel Xeon).", "Together these used 4.8 vCPU-hours."]}}